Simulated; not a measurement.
{"series": "Thermal ALD on D0₂₃-ZrAl₃(110) from Zr(N(CH3)2)4", "what_changes": "the co-reactant", "about": "These values are gathered from the members' own records, and the series may have further members that aren't given here. A pair of members is compared in the methods that have both. The methods disagree on it if two put it in opposite orders, each by more than any stated margin, and it's otherwise too close to tell if one is within that margin. Signs are counted likewise. A percentage is null where the mean size is within the margin. Agreement between methods doesn't show that they're right.", "quantities": [{"quantity": "the width of the film's window of self-limited growth up to 400 °C, in K (25 for each temperature in it)", "methods_and_checks": ["Our own mean-field simulations of thermal ALD on one face of the film, every 25 °C from 50 to 650 °C, with rate constants from plane-wave DFT: rev-vdW-DF2's structures and vibrations, and each functional's single points. Doses are 10 Pa of the precursor for 2 s and 100 Pa of each co-reactant for 10 s. optB88-vdW is close kin to rev-vdW-DF2, and RPBE has no dispersion, which can give a molecule a false barrier to landing. The model has only the film's own surface and buries free carbon only where a quantity says so, so it can miss the decomposition that ends a real window. It assumes that by-products never return, so that an uphill cycle can run, that a dose of Si or B limits itself, and that just one layer of a compound film can react in a cycle, and mixes freely. It also assumes that H and a co-reactant's own species don't crowd the precursor's, though in DFT's layers they do. Many windows rest on that, so a note gives rev-vdW-DF2's value with shared crowding where it differs. Each cycle has its own list of steps, whose choice can change a carbon-bearing precursor's growth hundreds of times, and decide whether there is any. A full layer can jam, since a step's products need their whole size in it, which can give a false lack of growth. Growth can be very sensitive to those sizes: making one residue 7% smaller cut one cycle's a hundredfold, and giving fragments that differ only in H their own sizes, in place of one, moved some onsets by over 200 K, in several functionals alike. Growth counts as the film's where it's near its composition, the precursor doesn't go on depositing with its residues, and no one foreign solid stays favoured, with over one atom a nm² of its foreign elements on the face, through all the doses (in unlimited growth, the precursor's) of the last cycle, or of most of the last ones where they swing. One usually is after some dose, so a real film may be impure. Growth doesn't count as self-limited where a longer dose of the precursor, or of a co-reactant with Al or Zn, was found to raise the deposit steeply, to several layers. All four functionals put every checked deposition from a halide, a carbonyl or RuO4 too far uphill, by about half of its enthalpy's mean size, so a lack of growth, or etching, may be false even where they agree. This model missed our pass mark against published processes (70% of each outcome right, and temperatures within 50 K, better than guessing their median and 75% in order). So did an earlier version, whose cases guided its changes. It ran at its own doses, on flat faces, and is fitted to no case, but wasn't built blind to any. Growth counted, self-limited or not, at any temperature that the paper tried, unless one foreign solid stayed favoured. The figures are rev-vdW-DF2's. Its new cases are too few for a pass. Of 6 processes that grew the metal, it grew it in 3, but all of those are just old cases with one more dose. In 6 that grew an oxide or a nitride, it grew no metal, but nothing else either. For 7 precursors, its temperatures of decomposition were a mean 219 K from the published ones (42% of the absolute temperature; +162 K with its sign), or 120 K (23%; +40 K) if their carbon can become graphite, against 85 K for guessing their median. Many of the published ones are only upper bounds, and one is disputed. On the old cases, which are no test of the changes, it grew the metal in 19 of the 24 that did (RPBE in 4, and rev-vdW-DF2 in 2 if every adsorbate crowds every other), and wrongly in 3 of the 11 that didn't. It was off by 78 K (16%; +58 K) in 18 lowest reported temperatures of growth, against 47 K for guessing, and by 267 K (50%; +255 K) in 8 of decomposition, or 126 K (24%; +37 K) with graphite, against 86 K. Temperatures outside 50 to 650 °C count as those ends, and without graphite 9 of the 15 precursors didn't decompose below 650 °C. Most of the processes that grew the metal burn the ligands of Ru, Rh or Ir, and none confirms the model's growth from a chloride, or of a silicide or an aluminide. The model also missed our pass mark on published processes for Co, Cu, Ni, Pt, W and four nitrides, with no silicide or aluminide among them. They were listed beforehand, but the model was then changed after runs on closely related cycles, and a few weren't calculated. In rev-vdW-DF2 it grew the metal in 13 of 15 that did (7 if every adsorbate crowds every other, and 4 in RPBE), though two of those were only a Cu precursor's own decomposition. The count stayed at 13 until more of nitrogen's steps were added, which made it 14, but that came after these results had been seen, so the gain is no test. It grew the metal in just 2 of 12 more that had been set aside as poorer tests. It grew a conducting nitride in 2 of 10 that did, and only from 450 °C. Of 28 that gave an oxide, another nitride or nothing, it wrongly grew the conductor in 11 (4 with that crowding), and nothing in 14. With O₂ or O₃ as the only co-reactant, all 12 processes of Co, Cu, Ni and W really gave oxides, but it gave the metal in 7. It was off by a mean 122 K (23% of the absolute temperature; +89 K with its sign) in 11 lowest reported temperatures of growth, most of all on the nitrides, against 79 K for guessing their median. In 11 temperatures of decomposition, many only bounds and none on Cu or Ni, it was off by 264 K (51%; +264 K), or 135 K (26%; +84 K) with graphite, against 66 K. Those figures count as 650 °C the 2 that didn't grow below that, and the 7 that didn't decompose (1 with graphite)."], "members": [{"member": "Al(C2H5)3", "note": "Any metal from the precursor by itself grows at this compound face's rates, though it would soon cover the face, so such growth may be false. The precursor's carbon has no sink in the model's main runs, so any that stays shuts the face, and limits the growth by assumption. A lack of deposition by the precursor alone, or a window's upper end, is therefore no sign that it's stable. In the other limit, if its carbon can also become graphite with no barrier, which may be too easy, the precursor alone first goes on depositing at 225 °C in rev-vdW-DF2. Only bare C atoms and chains become graphite, so any other fragments can jam the face, and delay that by over 100 K. In rev-vdW-DF2 at 350 to 400 °C a dose converts or removes nearly all of the main solid in the one layer within reach, so with a deeper reach it might go on. Near or below the simulated amounts of N*, DFT's layers rebuild the face or react, so their saturation is unsure, and a real face may go on reacting.", "rev-vdW-DF2": 0.0, "r²SCAN+rVV10": 0.0, "optB88-vdW": 0.0, "RPBE": 0.0}, {"member": "Al(CH3)2Cl and then H2", "note": "Any metal from the precursor by itself grows at this compound face's rates, though it would soon cover the face, so such growth may be false. The precursor's carbon has no sink in the model's main runs, so any that stays shuts the face, and limits the growth by assumption. A lack of deposition by the precursor alone, or a window's upper end, is therefore no sign that it's stable. In the other limit, if its carbon can also become graphite with no barrier, which may be too easy, the precursor alone first goes on depositing at 225 °C in rev-vdW-DF2. Only bare C atoms and chains become graphite, so any other fragments can jam the face, and delay that by over 100 K. Up to 400 °C the film is etched as ZrCl4 in only some functionals (275 to 325 °C in RPBE), so that may be their error. In rev-vdW-DF2 at 300 to 400 °C a dose converts or removes nearly all of the main solid in the one layer within reach, so with a deeper reach it might go on. Near or below the simulated amounts of N*, DFT's layers rebuild the face or react, so their saturation is unsure, and a real face may go on reacting.", "rev-vdW-DF2": 0.0, "r²SCAN+rVV10": 0.0, "optB88-vdW": 0.0, "RPBE": 0.0}, {"member": "Al(CH3)3", "note": "Any metal from the precursor by itself grows at this compound face's rates, though it would soon cover the face, so such growth may be false. The precursor's carbon has no sink in the model's main runs, so any that stays shuts the face, and limits the growth by assumption. A lack of deposition by the precursor alone, or a window's upper end, is therefore no sign that it's stable. In the other limit, if its carbon can also become graphite with no barrier, which may be too easy, the precursor alone first goes on depositing at 225 °C in rev-vdW-DF2. Only bare C atoms and chains become graphite, so any other fragments can jam the face, and delay that by over 100 K. In rev-vdW-DF2 at 325 to 400 °C a dose converts or removes nearly all of the main solid in the one layer within reach, so with a deeper reach it might go on. Near or below the simulated amounts of N*, DFT's layers rebuild the face or react, so their saturation is unsure, and a real face may go on reacting.", "rev-vdW-DF2": 0.0, "r²SCAN+rVV10": 0.0, "optB88-vdW": 0.0, "RPBE": 0.0}, {"member": "Al(CH3)3 and then H2", "note": "Any metal from the precursor by itself grows at this compound face's rates, though it would soon cover the face, so such growth may be false. The precursor's carbon has no sink in the model's main runs, so any that stays shuts the face, and limits the growth by assumption. A lack of deposition by the precursor alone, or a window's upper end, is therefore no sign that it's stable. In the other limit, if its carbon can also become graphite with no barrier, which may be too easy, the precursor alone first goes on depositing at 225 °C in rev-vdW-DF2. Only bare C atoms and chains become graphite, so any other fragments can jam the face, and delay that by over 100 K. In rev-vdW-DF2 at 325 to 400 °C a dose converts or removes nearly all of the main solid in the one layer within reach, so with a deeper reach it might go on. Near or below the simulated amounts of N*, DFT's layers rebuild the face or react, so their saturation is unsure, and a real face may go on reacting.", "rev-vdW-DF2": 0.0, "r²SCAN+rVV10": 0.0, "optB88-vdW": 0.0, "RPBE": 0.0}, {"member": "Al(CH3CH(CH2)CH3)3", "note": "Any metal from the precursor by itself grows at this compound face's rates, though it would soon cover the face, so such growth may be false. The precursor's carbon has no sink in the model's main runs, so any that stays shuts the face, and limits the growth by assumption. A lack of deposition by the precursor alone, or a window's upper end, is therefore no sign that it's stable. In the other limit, if its carbon can also become graphite with no barrier, which may be too easy, the precursor alone first goes on depositing at 225 °C in rev-vdW-DF2. Only bare C atoms and chains become graphite, so any other fragments can jam the face, and delay that by over 100 K. Near or below the simulated amounts of N*, DFT's layers rebuild the face or react, so their saturation is unsure, and a real face may go on reacting.", "rev-vdW-DF2": 0.0, "r²SCAN+rVV10": 0.0, "optB88-vdW": 0.0, "RPBE": 0.0}, {"member": "Al(N(CH3)2)3 and then H2", "note": "Any metal from the precursor by itself grows at this compound face's rates, though it would soon cover the face, so such growth may be false. The precursor's carbon has no sink in the model's main runs, so any that stays shuts the face, and limits the growth by assumption. A lack of deposition by the precursor alone, or a window's upper end, is therefore no sign that it's stable. In the other limit, if its carbon can also become graphite with no barrier, which may be too easy, the precursor alone first goes on depositing at 225 °C in rev-vdW-DF2. Only bare C atoms and chains become graphite, so any other fragments can jam the face, and delay that by over 100 K. In rev-vdW-DF2 the equations couldn't be integrated at some temperatures up to 400 °C, which count as giving no growth. At 350 °C in rev-vdW-DF2 the cycles don't settle, but swing, and their mean is given. Such swings need the model's uniform layer, and may not be real. In rev-vdW-DF2 at 350 °C a dose converts or removes nearly all of the main solid in the one layer within reach, so with a deeper reach it might go on. Near or below the simulated amounts of N*, DFT's layers rebuild the face or react, so their saturation is unsure, and a real face may go on reacting.", "rev-vdW-DF2": 0.0, "r²SCAN+rVV10": 0.0, "optB88-vdW": 0.0, "RPBE": 0.0}, {"member": "AlCl3 and then H2", "note": "Any metal from the precursor by itself grows at this compound face's rates, though it would soon cover the face, so such growth may be false. The precursor's carbon has no sink in the model's main runs, so any that stays shuts the face, and limits the growth by assumption. A lack of deposition by the precursor alone, or a window's upper end, is therefore no sign that it's stable. In the other limit, if its carbon can also become graphite with no barrier, which may be too easy, the precursor alone first goes on depositing at 225 °C in rev-vdW-DF2. Only bare C atoms and chains become graphite, so any other fragments can jam the face, and delay that by over 100 K. No calculated solid limits how fast AlHCl2 can leave, so that volatility is assumed. Growth counts as self-limited at 325 °C in optB88-vdW, though it's unlimited at a lower temperature. Only thresholds tell the two apart, so it may still rise in step with the dose. Up to 400 °C the film is etched as ZrCl4 in only some functionals (350 to 400 °C in rev-vdW-DF2; 350 to 400 °C in optB88-vdW; 250 to 400 °C in RPBE), so that may be their error. In rev-vdW-DF2 at 350 to 400 °C a dose converts or removes nearly all of the main solid in the one layer within reach, so with a deeper reach it might go on. Near or below the simulated amounts of N*, DFT's layers rebuild the face or react, so their saturation is unsure, and a real face may go on reacting.", "rev-vdW-DF2": 0.0, "r²SCAN+rVV10": 0.0, "optB88-vdW": 0.0, "RPBE": 0.0}, {"member": "AlH3(N(CH3)3)", "note": "Any metal from the precursor by itself grows at this compound face's rates, though it would soon cover the face, so such growth may be false. The precursor's carbon has no sink in the model's main runs, so any that stays shuts the face, and limits the growth by assumption. A lack of deposition by the precursor alone, or a window's upper end, is therefore no sign that it's stable. In the other limit, if its carbon can also become graphite with no barrier, which may be too easy, the precursor alone first goes on depositing at 225 °C in rev-vdW-DF2. Only bare C atoms and chains become graphite, so any other fragments can jam the face, and delay that by over 100 K. No calculated solid limits how fast AlH3 can leave, so that volatility is assumed. In rev-vdW-DF2 the equations couldn't be integrated at some temperatures up to 400 °C, which count as giving no growth. At 200 to 325 °C in rev-vdW-DF2; 250 to 300 °C in r²SCAN+rVV10; 200 to 250 and 300 °C in optB88-vdW the cycles don't settle, but swing, and their mean is given. Such swings need the model's uniform layer, and may not be real. In rev-vdW-DF2 at 275 to 350 °C a dose converts or removes nearly all of the main solid in the one layer within reach, so with a deeper reach it might go on. Near or below the simulated amounts of N*, DFT's layers rebuild the face or react, so their saturation is unsure, and a real face may go on reacting.", "rev-vdW-DF2": 0.0, "r²SCAN+rVV10": 0.0, "optB88-vdW": 0.0, "RPBE": 0.0}, {"member": "AlI3 and then H2", "note": "Any metal from the precursor by itself grows at this compound face's rates, though it would soon cover the face, so such growth may be false. The precursor's carbon has no sink in the model's main runs, so any that stays shuts the face, and limits the growth by assumption. A lack of deposition by the precursor alone, or a window's upper end, is therefore no sign that it's stable. In the other limit, if its carbon can also become graphite with no barrier, which may be too easy, the precursor alone first goes on depositing at 225 °C in rev-vdW-DF2. Only bare C atoms and chains become graphite, so any other fragments can jam the face, and delay that by over 100 K. No calculated solid limits how fast AlHI2 can leave, so that volatility is assumed. Up to 400 °C the film is etched as ZrI4 in only some functionals (350 to 400 °C in rev-vdW-DF2; 225 to 250 and 350 to 400 °C in optB88-vdW; 250 to 400 °C in RPBE), so that may be their error. In rev-vdW-DF2 at 350 to 400 °C a dose converts or removes nearly all of the main solid in the one layer within reach, so with a deeper reach it might go on. Near or below the simulated amounts of I* and N*, DFT's layers rebuild the face or react, so their saturation is unsure, and a real face may go on reacting.", "rev-vdW-DF2": 0.0, "r²SCAN+rVV10": 0.0, "optB88-vdW": 0.0, "RPBE": 0.0}], "agreement": {"margin": 25.0, "all methods but RPBE": {"on_each_member's_sign": {"agree": 0, "disagree": 0, "too_close_to_tell": 9}, "on_each_pair's_order": {"agree": 0, "disagree": 0, "too_close_to_tell": 36}}, "all methods": {"on_each_member's_sign": {"agree": 0, "disagree": 0, "too_close_to_tell": 9}, "on_each_pair's_order": {"agree": 0, "disagree": 0, "too_close_to_tell": 36}}, "r²SCAN+rVV10 against rev-vdW-DF2": {"on_each_member's_sign": {"agree": 0, "disagree": 0, "too_close_to_tell": 9}, "on_each_pair's_order": {"agree": 0, "disagree": 0, "too_close_to_tell": 36}, "mean_difference": 0.0, "mean_absolute_difference_as_percent_of_the_mean_size": null, "mean_absolute_difference_in_changes_between_members_as_percent_of_their_mean_size": null}, "optB88-vdW against rev-vdW-DF2": {"on_each_member's_sign": {"agree": 0, "disagree": 0, "too_close_to_tell": 9}, "on_each_pair's_order": {"agree": 0, "disagree": 0, "too_close_to_tell": 36}, "mean_difference": 0.0, "mean_absolute_difference_as_percent_of_the_mean_size": null, "mean_absolute_difference_in_changes_between_members_as_percent_of_their_mean_size": null}, "RPBE against rev-vdW-DF2": {"on_each_member's_sign": {"agree": 0, "disagree": 0, "too_close_to_tell": 9}, "on_each_pair's_order": {"agree": 0, "disagree": 0, "too_close_to_tell": 36}, "mean_difference": 0.0, "mean_absolute_difference_as_percent_of_the_mean_size": null, "mean_absolute_difference_in_changes_between_members_as_percent_of_their_mean_size": null}}}]}